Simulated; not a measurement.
{"series": "Competing phases: perovskite CaTiO₃ with 3 M for Ti in 8 formula units, with its cations in a quasi-random order, stress-free", "what_changes": "M", "about": "These values are gathered from the members' own records, and the series may have further members that aren't given here. A pair of members is compared in the methods that have both. The methods disagree on it if two put it in opposite orders, each by more than any stated margin, and it's otherwise too close to tell if one is within that margin. Signs are counted likewise. A percentage is null where the mean size is within the margin. Agreement between methods doesn't show that they're right.", "quantities": [{"quantity": "its energy over the compounds into which it could split, in meV per formula unit", "methods_and_checks": ["DFT in VASP at 0 K, in small ordered cells, from structures that the learned potential PET-MAD proposed. Each functional has its own relaxations, but for HSE06, which is on the r²SCAN+rVV10 structures. For such cells it has no check against measurements. A doped cell is one arrangement in one shape of cell, either of which can decide the sign of a change."], "members": [{"member": "Hf", "note": "As the cell repeats, its added Hf atoms form endless sheets of sites under 4 Å apart.", "r²SCAN+rVV10": 65.9, "PBEsol": 62.9, "LDA": 69.4, "HSE06": 67.0}, {"member": "Sn", "note": "As the cell repeats, its added Sn atoms form endless sheets of sites under 4 Å apart.", "r²SCAN+rVV10": 38.9, "PBEsol": 39.8, "LDA": 41.3, "HSE06": 38.3}, {"member": "Zr", "note": "As the cell repeats, its added Zr atoms form endless sheets of sites under 4 Å apart.", "r²SCAN+rVV10": 78.4, "PBEsol": 69.7, "LDA": 78.1, "HSE06": 75.5}], "agreement": {"margin": 1.5, "all methods": {"on_each_member's_sign": {"agree": 3, "disagree": 0}, "on_each_pair's_order": {"agree": 3, "disagree": 0}}, "PBEsol against r²SCAN+rVV10": {"on_each_member's_sign": {"agree": 3, "disagree": 0}, "on_each_pair's_order": {"agree": 3, "disagree": 0}, "mean_difference": -3.6, "mean_absolute_difference_as_percent_of_the_mean_size": 6.9, "mean_absolute_difference_in_changes_between_members_as_percent_of_their_mean_size": 24.3}, "LDA against r²SCAN+rVV10": {"on_each_member's_sign": {"agree": 3, "disagree": 0}, "on_each_pair's_order": {"agree": 3, "disagree": 0}, "mean_difference": 1.87, "mean_absolute_difference_as_percent_of_the_mean_size": 3.4, "mean_absolute_difference_in_changes_between_members_as_percent_of_their_mean_size": 9.6}, "HSE06 against r²SCAN+rVV10": {"on_each_member's_sign": {"agree": 3, "disagree": 0}, "on_each_pair's_order": {"agree": 3, "disagree": 0}, "mean_difference": -0.8, "mean_absolute_difference_as_percent_of_the_mean_size": 2.5, "mean_absolute_difference_in_changes_between_members_as_percent_of_their_mean_size": 10.1}}}]}